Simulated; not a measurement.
{"series": "The size of Mg on a site of Si in crystals with a gap, at the charge 0", "what_changes": "the host", "about": "These values are gathered from the members' own records, and the series may have further members that aren't given here. A pair of members is compared in the methods that have both. The methods disagree on it if two put it in opposite orders, each by more than any stated margin, and it's otherwise too close to tell if one is within that margin. Signs are counted likewise. A percentage is null where the mean size is within the margin. Agreement between methods doesn't show that they're right.", "quantities": [{"quantity": "the relaxation volume, in Å³", "methods_and_checks": ["Plane-wave PAW DFT, from supercells' stresses, with each method on its own lattice. Against measurements, and as a share of their mean size, HSE06 missed the volumes of 12 dopants in Si, Ge, GaAs and diamond by 20% on average, the pressure shifts of 16 levels in Si, Ge, GaAs and InP by 19%, and the traceless dipoles of 6 defects in Si and diamond by 26%, with every clear sign right. Most of those levels' shifts are largely the band's own. No other host was checked, and so no oxide or nitride."], "members": [{"member": "3C-SiC", "HSE06": 7.6, "DD-r²SCAN": 7.5, "r²SCAN": 7.4}, {"member": "4H-SiC", "HSE06": 7.5, "DD-r²SCAN": 7.5, "r²SCAN": 7.4}, {"member": "silicon", "HSE06": 11.7, "DD-r²SCAN": 11.6, "r²SCAN": 11.6}, {"member": "β-Si3N4", "HSE06": 10.4, "DD-r²SCAN": 10.3, "r²SCAN": 9.8}], "agreement": {"margin": 0.7, "all methods": {"on_each_member's_sign": {"agree": 4, "disagree": 0}, "on_each_pair's_order": {"agree": 5, "disagree": 0, "too_close_to_tell": 1}}, "DD-r²SCAN against HSE06": {"on_each_member's_sign": {"agree": 4, "disagree": 0}, "on_each_pair's_order": {"agree": 5, "disagree": 0, "too_close_to_tell": 1}, "mean_difference": -0.075, "mean_absolute_difference_as_percent_of_the_mean_size": 0.8, "mean_absolute_difference_in_changes_between_members_as_percent_of_their_mean_size": 1.9}, "r²SCAN against HSE06": {"on_each_member's_sign": {"agree": 4, "disagree": 0}, "on_each_pair's_order": {"agree": 5, "disagree": 0, "too_close_to_tell": 1}, "mean_difference": -0.25, "mean_absolute_difference_as_percent_of_the_mean_size": 2.7, "mean_absolute_difference_in_changes_between_members_as_percent_of_their_mean_size": 10.4}}}]}